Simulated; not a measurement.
{"reaction": "HfH2I2 + BH3 → HfH3I + BH2I", "what": "Exchange of ligands in the gas: I on Hf changes places with H on the B of BH3.", "about": "One reaction of two uncharged molecules in the gas. The first is a precursor for atomic layer or chemical vapour deposition, a fragment of one or the product of its earlier exchanges, and the other a co-reactant, etchant, by-product or radical that it may meet. Such reactions run where doses overlap, and are only analogues of those on a surface. The reaction was listed by rule, so the same pair may react faster in another way, and its molecules may never have been made. Each is taken as a monomer, though some, such as BH3 and many of Al's, dimerise. Formulas show which atoms are joined, and no multiple bonds.", "method": {"program": "PySCF 2.15.1, in Gaussian basis sets with density fitting. Elements beyond Kr have scalar-relativistic core potentials, and lighter ones no relativity.", "search": "The learned potential OrbMol-v2 searched each molecule's shapes, conformers and spins. It sought the path from random guesses with the bonds half made, and by drawing the free molecules together, and followed each saddle down on both sides. Isomers of one complex are taken to interconvert freely.", "structures": "The lowest few forms of each molecule and the lowest path's saddles were relaxed in ωB97X-D3(BJ), in def2-TZVP with def2-SVP on C and H. So were that path's intermediates, and the reactants' complex and the deepest one where the potential binds them by over 34 kJ/mol, in one whole spin. That functional also gave the harmonic vibrations (by finite differences), the dipoles, the Mayer bond orders and the Hirshfeld charges, whose free atoms are spherical, spin-restricted Hartree–Fock ones.", "energies": "Single points on those structures in def2-TZVPD, with no counterpoise correction. ωB97M-V is the main method, and each molecule has the spin that is lowest in it. Open shells are unrestricted, and so is a singlet saddle, pair's complex or molecule with a partly filled d shell, where ωB97X-D3(BJ) finds that lower. Those states were tested for stability only in that functional, from which the others start. The d⁰ molecules of Cr, Ru and Os were tested too, unless a doubt says otherwise, but are taken as open shells only where all four functionals prefer that by 8 kJ/mol or more, since exact exchange favours it. Other singlet molecules are restricted and untested. r²SCAN has no exact exchange, and usually puts barriers too low. Spin–orbit coupling is left out, but for the levels of free O, OH and halogen atoms, which are from separate first-order PBE0 runs in our DFT code.", "CCSD(T)": "On restricted Hartree–Fock orbitals with a frozen core, in def2-TZVPP, plus MP2's change on going to def2-QZVPP. It isn't extrapolated to a complete basis. Transition metals' outer s and p shells, and the d shells of Ga to Br and In to I, are correlated in these valence bases with no counterpoise correction, which overbinds their saddles and complexes (by up to 26 kJ/mol, or 39%, in a few tests in MP2).", "thermal_terms": "Ideal gases at 1 bar, of rigid rotors with unscaled harmonic vibrations, each in one conformer. The entropy of modes under about 100 cm⁻¹ is damped by Grimme's formula. All the methods share these terms.", "rates": "Transition-state theory from the free reactants over each saddle, with Eckart's tunnelling. That is in series with their meeting, as hard spheres 5 Å across, and with the products' parting, by detailed balance with such a meeting (or for a single product, with its falling apart at kT/h). They're forward rates, in the limit of high pressure, with any complex in a steady state. An error of 10 kJ/mol changes one eightfold at 300 °C. The shared entropies' error can be tenfold too, and isn't in the spread."}, "known_errors": ["Against measurements on small molecules, ωB97M-V missed three of our five marks. Its reaction enthalpies are off by 7 kJ/mol on average (8%) in 27 cases with no transition metal, which passed, and by 20 (24%) in 14 with one, which missed. Its 16 rates of abstraction are off threefold on average, which passed. Its 12 other rates are off twentyfold, and their changes between like cases by 106%, which missed. The worst are its only two of transition metals: Ti(NMe2)4 with NH3 is ten million times too slow, for no known reason, and Fe(CO)4 with H2, which changes spin, 20,000 times too fast. Its 20 activation energies are off by 7 kJ/mol (42%), which missed. In that order CCSD(T), which lacks that Ti case, is off by 6%, 16%, elevenfold, eightfold and 21%. Four more cases have no calculated rate. Nearly all the rates are of silanes and germanes, and none is of Mo, W, Ru, Rh or Ir, nor of an exchange between centres, a silylation, an addition to an oxo or a transfer of O.", "In 47 random cases with a rate, most of them small, a separate search from other random starts gave one over ten times higher in 1 (2%), by 300,000 times, and over ten times lower in 2.", "DFT refines only the potential's lowest saddle for a stage, unless that fails. "], "molecules": {"HfH2I2": {"spin": "singlet", "reacting_bonds": ["Hf–I 2.65 Å, order 1.20"], "charges_e": ["Hf +0.55"], "dipole_D": 0.27, "symmetry_number": 2}, "BH3": {"spin": "singlet", "reacting_bonds": ["B–H 1.20 Å, order 0.98"], "charges_e": ["B +0.18"], "dipole_D": 0.0, "symmetry_number": 6}, "HfH3I": {"spin": "singlet", "reacting_bonds": ["Hf–H 1.84 Å, order 0.97"], "charges_e": ["Hf +0.66"], "dipole_D": 0.13, "symmetry_number": 3}, "BH2I": {"spin": "singlet", "reacting_bonds": ["B–I 2.10 Å, order 1.36"], "charges_e": ["B +0.12"], "dipole_D": 0.52, "symmetry_number": 2}}, "reaction_enthalpy_at_298_K_kJ_mol": {"ωB97M-V": 125.8, "PW6B95-D3(BJ)": 128.8, "PBE0-D3(BJ)": 125.4, "r²SCAN-D4": 127.9, "CCSD(T)": 133.7, "range": "8.3 kJ/mol, 6% of their mean size", "signs": "agree"}, "of_which_zero_point_kJ_mol": -3.1, "reaction_entropy_at_298_K_J_mol_K": 13.5, "ωB97M-V_reaction_free_energy_at_1_bar_kJ_mol": {"100 °C": 120.4, "200 °C": 118.6, "300 °C": 116.6, "400 °C": 114.6}, "paths": [{"whole_spin": "singlet", "tries": 64, "path": "The lowest found. A lower one may exist.", "stages": [{"no_saddle_in_DFT": "On the potential the free reactants can fall together into the products' complex with no barrier. ωB97X-D3(BJ) single points at 27 places on that approach, from +1 to -112 kJ/mol over those molecules in their lowest spins, rise by 4 kJ/mol, so there may be a barrier of up to about that, but a search from their top found no saddle of this reaction."}], "lowest_complexes_found": [{"what": "the reactants' complex", "enthalpy_over_the_free_reactants_at_298_K_kJ_mol": {"ωB97M-V": -228.2, "PW6B95-D3(BJ)": -245.4, "PBE0-D3(BJ)": -252.2, "r²SCAN-D4": -248.2, "range": "24.0 kJ/mol, 10% of their mean size", "signs": "agree"}, "entropy_at_298_K_J_mol_K": -146.2, "parting": ["Hf–I 2.66 Å, order 1.23", "B–H 1.26 Å, order 0.65"], "forming": ["Hf–H 2.08 Å, order 0.31", "B–I 4.19 Å, order 0.00"], "other_bonds_between_the_two": ["Hf–B 2.27 Å, order 0.56", "Hf–H 2.09 Å, order 0.32", "H–B 1.25 Å, order 0.64"], "charge_on_the_first_reactants_atoms_e": 0.13}]}], "rates": {"no_saddle": "The methods enter only by the reaction's free energy, so their agreement says nothing of the rate's error.", "°C": [100, 200, 300, 400], "log10_rate_constant_cm3_per_molecule_and_s": {"ωB97M-V": [-26.5, -22.7, -20.2, -18.4], "PW6B95-D3(BJ)": [-26.9, -23.0, -20.5, -18.6], "PBE0-D3(BJ)": [-26.5, -22.6, -20.1, -18.4], "r²SCAN-D4": [-26.8, -22.9, -20.4, -18.6], "CCSD(T)": [-27.6, -23.6, -20.9, -19.0], "range": [1.1, 1.0, 0.8, 0.6]}, "ωB97M-V_log10_chance_per_collision": [-17.3, -13.5, -11.1, -9.3], "ωB97M-V_limited_at_300_°C_by": "the products' parting, so this is only a ceiling, and the need to line up can make the real rate far lower"}, "doubts": ["Some of these results are doubtful; see the notes after them."], "notes_on_the_results": {"doubts": ["A stage of the singlet path has no saddle in DFT, and its rate takes that stage to be no bottleneck.", "At 100 °C and 1 bar a complex's free energy in ωB97M-V is 173 kJ/mol under both the free reactants' and the products'. So once collisions have cooled it the pair can be held there, and the products may come far more slowly than this rate, which counts only free reactants."]}, "run_times": ["search over shapes, conformers and spins, with the learned potential OrbMol-v2, 4 runs (4 to 5 atoms): 11 to 18 s each on 4 vCPUs (AMD EPYC, Intel Xeon).", "ωB97X-D3(BJ) relaxations and vibrations, and single points in four functionals, in PySCF (5 atoms): 166 s on 8 vCPUs (AMD EPYC).", "ωB97X-D3(BJ) relaxations and vibrations, and single points in four functionals, in PySCF, 3 runs (4 to 5 atoms): 14 to 127 s each on 4 vCPUs (AMD EPYC, Intel Xeon).", "search for a reaction's path, with the learned potential OrbMol-v2 (9 atoms): 130 s on 16 vCPUs (AMD EPYC).", "ωB97X-D3(BJ) single points along a path, and a saddle search from its top, in PySCF (9 atoms): 1,396 s on 8 vCPUs (Intel Xeon).", "ωB97X-D3(BJ) relaxation of a complex, its vibrations, and single points in four functionals, in PySCF (9 atoms): 493 s on 8 vCPUs (Intel Xeon).", "CCSD(T) in a triple-zeta basis, and MP2 in that and a quadruple-zeta one, in PySCF (5 atoms): 219 s on 8 vCPUs (AMD EPYC).", "CCSD(T) in a triple-zeta basis, and MP2 in that and a quadruple-zeta one, in PySCF, 3 runs (4 to 5 atoms): 5 to 174 s each on 4 vCPUs (AMD EPYC, Intel Xeon)."]}